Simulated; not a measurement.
{"formula": "Fe15Ni", "space_group": "Pm-3m", "property": "magnetocrystalline anisotropy and orbital moments", "method": {"name": "r²SCAN with spin–orbit coupling, by second variation with a local stand-in for r²SCAN's exchange–correlation kernel in the spins' response", "program": "dft", "known_error": "We haven't tested its orbital moments against measurements."}, "notes": ["Orbital moments are means over a site's atoms, within atomic spheres, in second variation, and positive where parallel to the atom's spin.", "The finest k-mesh has 256 points, with 109 empty bands and a smearing of 0.1 eV.", "An element's sites are numbered as they come in the structure.", "The remaining notes are on the crystal's structure and ground state.", "r²SCAN can give a metal moments that are too large, or that the real one lacks, and can choose the wrong order."], "values": {"anisotropy_constant_MJ_per_m3": null, "spin_magnetisation_T": 2.53, "orbital_moments_μB": {"spins along a": {"Fe1": 0.038, "Fe2": 0.037, "Fe3": 0.038, "Fe4": 0.039, "Ni": 0.062}}}, "structure": {"cell": {"a": 5.709}, "sites": [["Fe", "1a", 0, 0, 0], ["Fe", "3c", 0, 0.5, 0.5], ["Fe", "3d", 0.5, 0, 0], ["Fe", "8g", 0.2505, 0.2505, 0.2505], ["Ni", "1b", 0.5, 0.5, 0.5]], "relaxed_in": "r²SCAN", "starting_structure": "a guess, made by putting other elements into another crystal's structure, and relaxing or resizing it with learned potentials"}, "ground_state": {"method": "r²SCAN", "program": "dft", "energy_above_hull_meV_per_atom": 0, "magnetic_order": "ferromagnetic"}, "notes_on_the_results": {"notes": ["Spin–orbit coupling is added to the collinear state by second variation. In r²SCAN the spin moments within atomic spheres are Fe1 2.77, Fe2 2.66, Fe3 2.76, Fe4 2.82, Ni 1.04 μB.", "The crystal and its order are cubic, so to second order in the coupling no direction is favoured. The fourth-order constant that is left isn't calculated. In a metal it is usually some hundredths of a MJ/m³, but can be much more where an atom has a large orbital moment."]}, "run_times": {"this_property": ["r²SCAN single point with force-theorem magnetic anisotropy (16 atoms, 256 k-points, spin-polarised): 1.9 min on 4 vCPUs (AMD EPYC)."]}}